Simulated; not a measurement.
{"material": "Fm-3m CaF₂(111) on C2/m ZnV₂O₆(001)", "family": "junctions of semiconductors and insulators", "design": {"substrate": "ZnV2O6", "film": "CaF2", "fit": 1}, "method": "One abrupt interface between two stoichiometric slabs in vacuum, at 0 K, with the film strained to the substrate. Each crystal was relaxed beforehand in r²SCAN+rVV10 in VASP. The learned potential PET-MAD ranked its faces and endings, and with D3 chose the arrangement, and but for a ferromagnet set the film's thinning and inner displacements and each slab's far face, which DFT holds as they are. r²SCAN+rVV10 in our DFT code (PAW, 480 eV, dipole correction) relaxed up to 6 Å on each side of the interface, and the same atoms of each slab alone, for up to three pairs of endings. The values are those of the pair with the highest work of separation less what its two cuts cost in the potential. Band edges are those of the unstrained bulk crystals in HSE06, plus any spin–orbit shift from r²SCAN in VASP, lined up by the atoms' potentials in each slab's middle, and followed to the interface along any field there.", "check_against_measurements": {"summary": "The valence offsets were compared with published measurements on 103 pairs, whatever face was measured, and the conduction offsets on 40, many of them derived from measured gaps. They were 0.91 and 0.93 eV off (root mean square). Half of the valence offsets were within 0.38 eV, but 19 missed by over 1 eV, and the worst by 3.9 eV. Sorted afterwards, those with a face that is said to be made neutral by a partly filled plane, or with a warning of a field, did no better than predicting no change, and those with a gap of over 6 eV were about 1.2 eV off. The work and the dipole are unchecked. About a fifth of the library was added after this comparison: most of its magnets, ordered alloys and semimetals, every crystal of over 24 atoms, and those with Pr, Nd or a noble gas.", "properties": {"valence offset": {"bar": "missed, with a mean error in a change of 0.92 eV, against a bar of 0.35 and 1.76 for predicting no change", "least_change_taken_as_resolved": "0.95 eV"}, "conduction offset": {"bar": "missed, with a mean error in a change of 0.70 eV, against a bar of 0.35 and 1.42 for predicting no change", "least_change_taken_as_resolved": "0.95 eV"}}}, "known_limit": "Our DFT code often warns that a k-mesh, which is shifted off Γ, lacks the crystal's symmetry. For 107 bulk crystals with that warning, the HSE06 gaps were within 0.1 eV of VASP's. Its effect on the slabs is untested.", "warnings": ["Nothing tests whether the two crystals would react, or whether this interface could be grown. Other faces, endings or oxygen contents can give very different values."], "substrate": {"formula": "ZnV2O6", "space_group": "C2/m", "lattice_lengths_A": [9.21, 3.495, 6.505], "face": "(001)", "cells_in_the_ending": 1, "outer_planes_before_relaxing": "O, V at 0.5 Å, O at 0.9 Å, O at 2.0 Å", "hse06_gap_eV": 3.58, "spin_orbit_coupling_included": true, "bare_ionisation_energy_eV": 7.69, "bare_electron_affinity_eV": 4.1}, "film": {"formula": "CaF2", "space_group": "Fm-3m", "lattice_lengths_A": [5.427, 5.427, 5.427], "face": "(111)", "cells_in_the_ending": 1, "outer_planes_before_relaxing": "F, Ca at 0.8 Å, F at 1.6 Å", "hse06_gap_eV": 9.49, "spin_orbit_coupling_included": false, "bare_ionisation_energy_eV": 9.69, "bare_electron_affinity_eV": 0.2}, "fit": "5 cells of CaF₂(111) on 4 of ZnV₂O₆(001), with [1-21] along [130], in 64.4 Å² and 234 atoms; the film is strained by +5.0% and −3.8% in the plane and −0.1% along its normal", "values": {"valence_offset_eV": -2.73, "conduction_offset_eV": 3.18, "work_of_separation_J_per_m2": 0.72, "shortest_distance_across_A": 2.05, "interface_dipole_eV": -0.73, "alignment": "straddling (type I), with the lower conduction edge in ZnV₂O₆ and the higher valence edge in ZnV₂O₆"}, "standard_errors": {}, "definitions": {"valence_offset_eV": "The film's valence edge less the substrate's.", "conduction_offset_eV": "The film's conduction edge less the substrate's.", "work_of_separation_J_per_m2": "The energy to part the interface into two relaxed slabs, with the film still strained.", "shortest_distance_across_A": "The shortest distance between an atom of the substrate and one of the film.", "interface_dipole_eV": "How far joining raises the film's levels against the substrate's, from where a common vacuum level puts them."}, "search": ["the learned potential PET-MAD, with D3's dispersion, relaxed 32 placings, and has a work of separation of 0.73 J/m² for this one", "ZnV₂O₆ ends, before relaxing and in one cell of its face, in O, V at 0.5 Å, O at 0.9 Å, O at 2.0 Å", "CaF₂ ends, before relaxing and in one cell of its face, in F, Ca at 0.8 Å, F at 1.6 Å"], "other_endings": [], "bonding": "shortest distance across 2.05 Å (F–V, the film's atom first); contacts within 1.17 times their covalent radii and 0.7 Å of both atoms' shortest: F–V 4.7 per nm² at 2.05–2.27 Å, Ca–O 4.7 per nm² at 2.42–2.63 Å", "structure": {"cell_A": [[-5.243, 4.605, 0.0], [-3.495, -9.21, 0.0], [0.0, 0.0, 56.0]], "symbols": "O V O O Zn O O V O O V O O Zn O O V O O V O O Zn O O V O O V O O Zn O O V O O V O O Zn O O V O O V O O Zn O O V O O V O O Zn O O V O O V O O Zn O O V O O V O O Zn O O V O O V O O Zn O O V O O V O O Zn O O V O O V O O Zn O O V O O V O O Zn O O V O O V O O Zn O O V O O V O O Zn O O V O O V O O Zn O O V O F Ca F F Ca F F Ca F F Ca F F Ca F F Ca F F Ca F F Ca F F Ca F F Ca F F Ca F F Ca F F Ca F F Ca F F Ca F F Ca F F Ca F F Ca F F Ca F F Ca F F Ca F F Ca F F Ca F F Ca F F Ca F F Ca F F Ca F F Ca F F Ca F F Ca F", "substrate_atoms": 144, "positions_from_the_learned_potential_A": [[-3.5, -1.16, 6.8], [-5.24, -0.94, 7.44], [-3.49, -3.98, 7.93], [-5.24, -1.86, 8.83], [-3.5, -2.94, 9.57], [-5.24, -4.14, 10.25], [-3.49, -2.0, 11.28], [-3.49, -0.36, 11.69], [-5.24, -0.12, 12.22], [-5.24, -3.31, 12.98], [-3.5, -3.06, 13.49], [-3.5, -1.41, 13.88], [-3.5, -3.88, 14.95], [-3.5, -0.45, 15.59], [-5.24, -1.63, 16.24], [-5.24, -4.1, 17.3], [-5.24, -2.45, 17.7], [-3.5, -2.2, 18.21], [-5.24, -0.78, 18.97], [-3.5, -0.53, 19.49], [-5.24, -3.49, 19.88], [-3.5, -1.35, 20.94], [-5.24, -2.53, 21.59], [-3.5, -3.71, 22.23], [-5.24, -1.57, 23.3], [-3.5, -4.53, 23.69], [-5.24, -4.27, 24.2], [-3.51, -2.87, 24.97], [-5.25, -2.63, 25.5], [-5.24, -0.98, 25.9], [-5.25, -3.4, 26.96], [-3.56, -4.64, 27.63], [-3.38, -1.19, 28.39], [-3.55, -3.63, 29.39], [-3.5, -2.06, 29.83], [-5.24, -1.66, 30.24], [-5.24, 3.44, 6.8], [-1.74, -0.94, 7.44], [-5.24, 0.62, 7.93], [-1.74, -1.86, 8.83], [-5.24, 1.67, 9.57], [-1.75, -4.14, 10.25], [-5.24, 2.61, 11.28], [-5.24, 4.25, 11.69], [-1.75, -0.12, 12.22], [-1.75, -3.31, 12.98], [-5.24, 1.55, 13.49], [-5.24, 3.2, 13.88], [-5.24, 0.73, 14.95], [-5.24, 4.15, 15.59], [-1.75, -1.63, 16.24], [-1.75, -4.1, 17.3], [-1.75, -2.45, 17.7], [-5.24, 2.41, 18.21], [-1.75, -0.78, 18.97], [-5.24, 4.08, 19.49], [-1.75, -3.49, 19.88], [-5.24, 3.25, 20.94], [-1.75, -2.53, 21.59], [-5.24, 0.9, 22.23], [-1.75, -1.57, 23.3], [-5.24, 0.08, 23.69], [-1.75, -4.27, 24.2], [-5.26, 1.72, 24.97], [-1.76, -2.66, 25.51], [-1.73, -1.0, 25.89], [-1.81, -3.43, 26.95], [-5.0, -0.1, 27.57], [-5.08, 3.4, 28.44], [-5.27, 0.88, 29.19], [-5.18, 2.39, 29.79], [-1.61, -1.83, 30.34], [-5.24, -5.77, 6.8], [-6.99, -5.54, 7.44], [-1.74, 0.62, 7.93], [-3.49, 2.74, 8.83], [-5.24, -7.54, 9.57], [-3.49, 0.46, 10.25], [-5.24, -6.6, 11.28], [-5.24, -4.96, 11.69], [-6.99, -4.72, 12.22], [-3.5, 1.29, 12.98], [-5.24, -7.66, 13.49], [-5.24, -6.01, 13.88], [-1.75, 0.73, 14.95], [-5.24, -5.06, 15.59], [-3.5, 2.98, 16.24], [-3.5, 0.51, 17.3], [-3.5, 2.15, 17.7], [-5.24, -6.8, 18.21], [-6.99, -5.39, 18.97], [-5.24, -5.13, 19.49], [-3.5, 1.12, 19.88], [-5.24, -5.96, 20.94], [-3.5, 2.08, 21.59], [-1.75, 0.9, 22.23], [-3.5, 3.04, 23.3], [-1.75, 0.08, 23.69], [-3.5, 0.33, 24.2], [-5.23, -7.49, 25.02], [-3.5, 2.0, 25.5], [-7.01, -5.57, 25.88], [-3.56, 1.21, 26.94], [-1.54, -0.28, 27.63], [-5.31, -5.68, 28.18], [-1.68, 0.93, 29.06], [-5.27, -6.71, 29.52], [-3.36, 2.63, 30.35], [-6.99, -1.16, 6.8], [-3.49, -5.54, 7.44], [-6.99, -3.98, 7.93], [-3.49, -6.47, 8.83], [-6.99, -2.94, 9.57], [-3.49, -8.75, 10.25], [-6.99, -2.0, 11.28], [-6.99, -0.36, 11.69], [-3.5, -4.72, 12.22], [-3.5, -7.92, 12.98], [-6.99, -3.06, 13.49], [-6.99, -1.41, 13.88], [-6.99, -3.88, 14.95], [-6.99, -0.45, 15.59], [-3.5, -6.23, 16.24], [-3.5, -8.7, 17.3], [-3.5, -7.06, 17.7], [-6.99, -2.2, 18.21], [-3.5, -5.39, 18.97], [-6.99, -0.53, 19.49], [-3.5, -8.09, 19.88], [-6.99, -1.35, 20.94], [-3.5, -7.13, 21.59], [-6.99, -3.71, 22.23], [-3.5, -6.17, 23.3], [-6.99, -4.53, 23.69], [-3.5, -8.88, 24.2], [-6.98, -2.85, 24.95], [-3.48, -7.24, 25.51], [-3.49, -5.6, 25.9], [-3.37, -8.06, 26.95], [-6.99, -4.62, 27.68], [-7.16, -1.12, 28.4], [-7.05, -3.52, 29.45], [-7.07, -1.93, 29.83], [-3.75, -6.36, 30.3], [-1.63, -1.37, 49.2], [-3.7, -2.01, 48.39], [-3.37, 0.16, 47.6], [-3.65, -2.06, 46.06], [-3.31, 0.1, 45.28], [-1.57, -1.43, 44.49], [-3.26, 0.05, 42.93], [-1.53, -1.47, 42.14], [-3.64, -2.07, 41.35], [-1.51, -1.49, 39.8], [-3.62, -2.09, 39.01], [-3.29, 0.08, 38.22], [-3.58, -2.12, 36.66], [-3.24, 0.04, 35.88], [-1.53, -1.51, 35.07], [-3.25, -0.02, 33.49], [-1.47, -1.51, 32.76], [-3.51, -2.19, 31.91], [-4.08, -4.13, 49.2], [-6.15, -4.77, 48.39], [-5.82, -2.61, 47.6], [-6.1, -4.82, 46.06], [-5.76, -2.67, 45.28], [-4.02, -4.19, 44.49], [-5.71, -2.72, 42.93], [-3.97, -4.24, 42.14], [-6.09, -4.83, 41.35], [-3.96, -4.25, 39.8], [-6.07, -4.85, 39.01], [-5.74, -2.68, 38.22], [-6.02, -4.9, 36.65], [-5.68, -2.72, 35.89], [-3.95, -4.25, 35.08], [-5.6, -2.7, 33.57], [-3.94, -4.33, 32.77], [-5.99, -4.85, 32.2], [-5.48, -0.45, 49.2], [-2.31, -5.69, 48.39], [-1.97, -3.53, 47.6], [-2.25, -5.74, 46.06], [-1.91, -3.59, 45.28], [-5.41, -0.51, 44.49], [-1.86, -3.64, 42.93], [-5.37, -0.55, 42.14], [-2.24, -5.75, 41.35], [-5.36, -0.57, 39.8], [-2.23, -5.77, 39.01], [-1.89, -3.6, 38.22], [-7.42, -1.21, 36.65], [-1.84, -3.66, 35.88], [-5.35, -0.54, 35.08], [-1.81, -3.77, 33.47], [-5.29, -0.6, 32.72], [-7.2, -1.39, 31.79], [-3.03, 2.31, 49.2], [-5.1, 1.68, 48.39], [-4.77, 3.84, 47.6], [-5.05, 1.62, 46.06], [-4.71, 3.78, 45.28], [-2.97, 2.25, 44.49], [-4.66, 3.73, 42.93], [-2.93, 2.21, 42.14], [-5.04, 1.61, 41.35], [-2.91, 2.19, 39.8], [-5.02, 1.6, 39.01], [-4.69, 3.76, 38.22], [-4.98, 1.56, 36.65], [-4.64, 3.7, 35.9], [-2.86, 2.17, 35.06], [-4.61, 3.58, 33.56], [-2.83, 2.17, 32.73], [-5.04, 1.56, 31.86], [-7.92, -3.21, 49.2], [-1.26, 0.75, 48.39], [-4.42, -6.29, 47.6], [-1.2, 0.7, 46.06], [-4.36, -6.35, 45.28], [-7.86, -3.27, 44.49], [-4.31, -6.4, 42.93], [-7.82, -3.31, 42.14], [-1.19, 0.69, 41.35], [-7.8, -3.33, 39.8], [-1.18, 0.68, 39.01], [-4.34, -6.37, 38.22], [-1.13, 0.63, 36.65], [-4.29, -6.41, 35.89], [-7.77, -3.37, 35.1], [-4.12, -6.44, 33.54], [-7.75, -3.47, 32.83], [-1.09, 0.61, 32.1]], "relaxed_positions_A": [[-3.5, -1.16, 6.8], [-5.24, -0.94, 7.44], [-3.49, -3.98, 7.93], [-5.24, -1.86, 8.83], [-3.5, -2.94, 9.57], [-5.24, -4.14, 10.25], [-3.49, -2.0, 11.28], [-3.49, -0.36, 11.69], [-5.24, -0.12, 12.22], [-5.24, -3.31, 12.98], [-3.5, -3.06, 13.49], [-3.5, -1.41, 13.88], [-3.5, -3.88, 14.95], [-3.5, -0.45, 15.59], [-5.24, -1.63, 16.24], [-5.24, -4.1, 17.3], [-5.24, -2.45, 17.7], [-3.5, -2.2, 18.21], [-5.24, -0.78, 18.97], [-3.5, -0.53, 19.49], [-5.24, -3.49, 19.88], [-3.5, -1.35, 20.94], [-5.24, -2.53, 21.59], [-3.5, -3.71, 22.23], [-5.24, -1.57, 23.3], [-3.5, -4.53, 23.69], [-5.24, -4.27, 24.2], [-3.51, -2.88, 24.98], [-5.25, -2.63, 25.5], [-5.25, -0.98, 25.9], [-5.26, -3.41, 26.97], [-3.55, -4.61, 27.63], [-3.4, -1.19, 28.39], [-3.56, -3.63, 29.4], [-3.5, -2.05, 29.82], [-5.24, -1.64, 30.27], [-5.24, 3.44, 6.8], [-1.74, -0.94, 7.44], [-5.24, 0.62, 7.93], [-1.74, -1.86, 8.83], [-5.24, 1.67, 9.57], [-1.75, -4.14, 10.25], [-5.24, 2.61, 11.28], [-5.24, 4.25, 11.69], [-1.75, -0.12, 12.22], [-1.75, -3.31, 12.98], [-5.24, 1.55, 13.49], [-5.24, 3.2, 13.88], [-5.24, 0.73, 14.95], [-5.24, 4.15, 15.59], [-1.75, -1.63, 16.24], [-1.75, -4.1, 17.3], [-1.75, -2.45, 17.7], [-5.24, 2.41, 18.21], [-1.75, -0.78, 18.97], [-5.24, 4.08, 19.49], [-1.75, -3.49, 19.88], [-5.24, 3.25, 20.94], [-1.75, -2.53, 21.59], [-5.24, 0.9, 22.23], [-1.75, -1.57, 23.3], [-5.24, 0.08, 23.69], [-1.75, -4.27, 24.2], [-5.25, 1.72, 24.99], [-1.76, -2.66, 25.51], [-1.74, -1.0, 25.9], [-1.81, -3.45, 26.96], [-5.01, -0.07, 27.56], [-5.09, 3.4, 28.43], [-5.27, 0.87, 29.19], [-5.18, 2.4, 29.78], [-1.61, -1.83, 30.35], [-5.24, -5.77, 6.8], [-6.99, -5.54, 7.44], [-1.74, 0.62, 7.93], [-3.49, 2.74, 8.83], [-5.24, -7.54, 9.57], [-3.49, 0.46, 10.25], [-5.24, -6.6, 11.28], [-5.24, -4.96, 11.69], [-6.99, -4.72, 12.22], [-3.5, 1.29, 12.98], [-5.24, -7.66, 13.49], [-5.24, -6.01, 13.88], [-1.75, 0.73, 14.95], [-5.24, -5.06, 15.59], [-3.5, 2.98, 16.24], [-3.5, 0.51, 17.3], [-3.5, 2.15, 17.7], [-5.24, -6.8, 18.21], [-6.99, -5.39, 18.97], [-5.24, -5.13, 19.49], [-3.5, 1.12, 19.88], [-5.24, -5.96, 20.94], [-3.5, 2.08, 21.59], [-1.75, 0.9, 22.23], [-3.5, 3.04, 23.3], [-1.75, 0.08, 23.69], [-3.5, 0.33, 24.2], [-5.23, -7.49, 25.01], [-3.5, 2.0, 25.5], [-7.0, -5.58, 25.89], [-3.53, 1.19, 26.94], [-1.52, -0.21, 27.6], [-5.31, -5.69, 28.19], [-1.68, 0.92, 29.09], [-5.27, -6.71, 29.54], [-3.37, 2.64, 30.36], [-6.99, -1.16, 6.8], [-3.49, -5.54, 7.44], [-6.99, -3.98, 7.93], [-3.49, -6.47, 8.83], [-6.99, -2.94, 9.57], [-3.49, -8.75, 10.25], [-6.99, -2.0, 11.28], [-6.99, -0.36, 11.69], [-3.5, -4.72, 12.22], [-3.5, -7.92, 12.98], [-6.99, -3.06, 13.49], [-6.99, -1.41, 13.88], [-6.99, -3.88, 14.95], [-6.99, -0.45, 15.59], [-3.5, -6.23, 16.24], [-3.5, -8.7, 17.3], [-3.5, -7.06, 17.7], [-6.99, -2.2, 18.21], [-3.5, -5.39, 18.97], [-6.99, -0.53, 19.49], [-3.5, -8.09, 19.88], [-6.99, -1.35, 20.94], [-3.5, -7.13, 21.59], [-6.99, -3.71, 22.23], [-3.5, -6.17, 23.3], [-6.99, -4.53, 23.69], [-3.5, -8.88, 24.2], [-6.98, -2.86, 24.96], [-3.48, -7.23, 25.51], [-3.49, -5.6, 25.91], [-3.38, -8.08, 26.95], [-6.98, -4.59, 27.68], [-7.16, -1.11, 28.41], [-7.05, -3.51, 29.47], [-7.06, -1.91, 29.84], [-3.75, -6.35, 30.32], [-1.64, -1.37, 49.15], [-3.71, -2.0, 48.34], [-3.38, 0.16, 47.55], [-3.66, -2.06, 46.02], [-3.32, 0.1, 45.23], [-1.58, -1.43, 44.44], [-3.27, 0.05, 42.88], [-1.54, -1.47, 42.1], [-3.65, -2.07, 41.31], [-1.52, -1.49, 39.75], [-3.64, -2.08, 38.97], [-3.3, 0.08, 38.18], [-3.59, -2.13, 36.63], [-3.25, 0.03, 35.84], [-1.53, -1.51, 35.07], [-3.24, -0.02, 33.49], [-1.47, -1.52, 32.75], [-3.51, -2.2, 31.93], [-4.09, -4.13, 49.15], [-6.16, -4.77, 48.34], [-5.83, -2.6, 47.55], [-6.11, -4.82, 46.02], [-5.77, -2.66, 45.23], [-4.03, -4.19, 44.44], [-5.72, -2.71, 42.88], [-3.99, -4.23, 42.1], [-6.1, -4.83, 41.31], [-3.97, -4.25, 39.75], [-6.08, -4.85, 38.97], [-5.75, -2.68, 38.18], [-6.03, -4.9, 36.63], [-5.68, -2.73, 35.84], [-3.96, -4.25, 35.05], [-5.61, -2.7, 33.54], [-3.92, -4.35, 32.71], [-5.99, -4.86, 32.2], [-5.49, -0.45, 49.15], [-2.32, -5.69, 48.34], [-1.98, -3.52, 47.55], [-2.26, -5.74, 46.02], [-1.93, -3.58, 45.23], [-5.43, -0.51, 44.44], [-1.87, -3.63, 42.88], [-5.38, -0.55, 42.1], [-2.25, -5.75, 41.31], [-5.37, -0.56, 39.75], [-2.24, -5.77, 38.97], [-1.9, -3.6, 38.18], [-7.44, -1.21, 36.62], [-1.85, -3.67, 35.83], [-5.35, -0.55, 35.07], [-1.81, -3.78, 33.47], [-5.28, -0.61, 32.69], [-7.21, -1.36, 31.81], [-3.04, 2.32, 49.15], [-5.11, 1.68, 48.34], [-4.78, 3.85, 47.55], [-5.06, 1.63, 46.02], [-4.72, 3.79, 45.23], [-2.98, 2.26, 44.44], [-4.67, 3.73, 42.88], [-2.94, 2.22, 42.1], [-5.05, 1.62, 41.31], [-2.92, 2.2, 39.75], [-5.03, 1.6, 38.97], [-4.7, 3.77, 38.18], [-4.98, 1.56, 36.63], [-4.64, 3.7, 35.86], [-2.87, 2.17, 35.05], [-4.61, 3.59, 33.55], [-2.84, 2.16, 32.72], [-5.04, 1.56, 31.88], [-7.94, -3.21, 49.15], [-1.27, 0.76, 48.34], [-4.43, -6.29, 47.55], [-1.22, 0.71, 46.02], [-4.37, -6.35, 45.23], [-7.87, -3.27, 44.44], [-4.32, -6.4, 42.88], [-7.83, -3.31, 42.1], [-1.2, 0.7, 41.31], [-7.81, -3.33, 39.75], [-1.19, 0.68, 38.97], [-4.35, -6.36, 38.18], [-1.14, 0.63, 36.63], [-4.29, -6.42, 35.85], [-7.78, -3.37, 35.08], [-4.13, -6.45, 33.53], [-7.75, -3.47, 32.79], [-1.1, 0.61, 32.11]], "largest_force_eV_per_A": 0.04}, "run_times": ["structure search with the learned potential PET-MAD and D3 (234 atoms): 645 s on 16 vCPUs (AMD EPYC).", "r²SCAN+rVV10 potentials and edges of a bulk crystal in our DFT code, 2 runs (3 to 9 atoms): 8 to 9 s each on 16 vCPUs (AMD EPYC, Intel Xeon).", "HSE06 band edges of a bulk crystal in our DFT code, 2 runs (3 to 9 atoms): 5 to 9 s each on 16 vCPUs (AMD EPYC, Intel Xeon).", "r²SCAN+rVV10 relaxation of a slab in our DFT code, 3 runs (90 to 234 atoms): 173 to 1,146 s each on 16 vCPUs (AMD EPYC, Intel Xeon).", "r²SCAN+rVV10 single point of a slab in our DFT code, 3 runs (90 to 234 atoms): 38 to 221 s each on 16 vCPUs (AMD EPYC)."]}